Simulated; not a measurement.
{"formula": "Ca5As3F", "space_group": "I4/mcm", "property": "phonon spectrum", "method": {"name": "harmonic phonons by finite displacements in r²SCAN", "program": "Our DFT code for the forces and phonopy 4.13 for the interpolation, with our own scripts for the force constants and sums", "known_error": "In our tests of r²SCAN, 11 of 136 crystals with a measured structure had an imaginary mode, and in 7 crystals whose lowest mode was at 20i to 73i cm⁻¹, VASP's lay within 9 cm⁻¹ of it."}, "notes": ["The force constants are from frozen waves at 4 distinct wavevectors, on a superlattice that is at least 16 Å across.", "The LO–TO splitting is from Born charges and ε∞ found by perturbation theory in our DFT code with r²SCAN.", "The optical frequencies at Γ are without the shift of the longitudinal modes.", "The zone's boundary is listed only where a wave doubles the cell.", "The dispersion's lines are in the reciprocal axes of the conventional cell, and run from Γ up to the wave that doubles the primitive cell. A point with * is interpolated, which is least sure for the lowest branches, and can make a real mode imaginary. At ζ = 0 the longitudinal modes have their shift for that direction.", "A negative frequency is an imaginary one.", "Wavevectors q are in the reciprocal axes of the conventional cell.", "The remaining notes are on the crystal's structure and ground state.", "The gap in r²SCAN is typically 20 to 30% too narrow, by our tests."], "caution": "Some of these results are doubtful; see the notes after them.", "values": {"has_imaginary_modes": true, "most_imaginary_frequency_cm-1": -18, "most_imaginary_at": "q = (0, 0, 1)", "highest_frequency_cm-1": 370, "optical_frequencies_at_gamma_cm-1": [49, 72, 72, 76, 76, 82, 94, 94, 98, 103, 105, 113, 113, 116, 120, 120, 124, 125, 133, 140, 143, 143, 143, 143, 148, 148, 152, 154, 161, 161, 185, 185, 203, 203, 211, 211, 211, 214, 216, 224, 240, 240, 244, 294, 294, 298, 303, 303, 307, 340, 343], "highest_longitudinal_frequency_at_gamma_cm-1": 365, "frequencies_at_zone_boundary_cm-1": {"q = (0, 0, 1)": [-18, 53, 53, 72, 72, 84, 84, 87, 87, 96, 97, 98, 108, 114, 116, 116, 121, 121, 127, 127, 130, 130, 139, 147, 147, 148, 154, 154, 157, 158, 158, 166, 173, 189, 189, 191, 192, 196, 196, 210, 220, 221, 221, 223, 223, 228, 296, 296, 299, 307, 307, 317, 343, 370], "q = (1/2, 1/2, 0)": [36, 61, 65, 75, 76, 78, 79, 85, 91, 93, 94, 97, 99, 104, 109, 114, 114, 114, 119, 127, 128, 131, 135, 136, 138, 150, 152, 154, 157, 157, 170, 178, 179, 183, 183, 188, 199, 205, 211, 211, 214, 220, 220, 224, 237, 255, 292, 296, 298, 300, 312, 313, 341, 355], "q = (1/2, 0, 1/2)": [44, 44, 70, 70, 74, 74, 85, 85, 92, 92, 95, 95, 109, 109, 112, 112, 114, 114, 122, 122, 127, 127, 136, 136, 143, 143, 153, 153, 157, 157, 169, 169, 175, 175, 186, 186, 200, 200, 213, 213, 224, 224, 227, 227, 239, 239, 296, 296, 300, 300, 311, 311, 348, 348]}, "dispersion_cm-1": {"(ζ, 0, 0)": {"ζ = 0": [0, 0, 0, 49, 72, 72, 76, 82, 94, 94, 96, 98, 103, 105, 113, 114, 116, 120, 120, 124, 125, 133, 140, 143, 143, 143, 146, 148, 152, 154, 161, 161, 165, 185, 203, 203, 203, 211, 211, 214, 216, 224, 225, 240, 243, 244, 294, 294, 298, 303, 307, 322, 340, 343], "ζ = 1/2*": [39, 52, 66, 70, 77, 79, 85, 85, 88, 89, 94, 97, 104, 104, 112, 112, 114, 117, 120, 124, 126, 134, 135, 137, 141, 144, 152, 152, 157, 160, 168, 168, 176, 177, 183, 186, 199, 206, 209, 218, 221, 222, 223, 230, 236, 244, 293, 295, 298, 307, 307, 316, 341, 352], "ζ = 1": [-18, 53, 53, 72, 72, 84, 84, 87, 87, 96, 97, 98, 108, 114, 116, 116, 121, 121, 127, 127, 130, 130, 139, 147, 147, 148, 154, 154, 157, 158, 158, 166, 173, 189, 189, 191, 192, 196, 196, 210, 220, 221, 221, 223, 223, 228, 296, 296, 299, 307, 307, 317, 343, 370]}, "(ζ, ζ, 0)": {"ζ = 0": [0, 0, 0, 49, 72, 72, 76, 82, 94, 94, 96, 98, 103, 105, 113, 114, 116, 120, 120, 124, 125, 133, 140, 143, 143, 143, 146, 148, 152, 154, 161, 161, 165, 185, 203, 203, 203, 211, 211, 214, 216, 224, 225, 240, 243, 244, 294, 294, 298, 303, 307, 322, 340, 343], "ζ = 1/4*": [40, 42, 46, 70, 72, 73, 75, 83, 92, 98, 98, 103, 105, 106, 108, 110, 112, 113, 118, 119, 131, 132, 136, 136, 140, 142, 144, 152, 153, 154, 165, 170, 181, 188, 193, 195, 202, 203, 211, 212, 217, 217, 222, 232, 249, 250, 294, 295, 296, 301, 306, 320, 340, 348], "ζ = 1/2": [36, 61, 65, 75, 76, 78, 79, 85, 91, 93, 94, 97, 99, 104, 109, 114, 114, 114, 119, 127, 128, 131, 135, 136, 138, 150, 152, 154, 157, 157, 170, 178, 179, 183, 183, 188, 199, 205, 211, 211, 214, 220, 220, 224, 237, 255, 292, 296, 298, 300, 312, 313, 341, 355]}, "(0, 0, ζ)": {"ζ = 0": [0, 0, 0, 49, 72, 72, 76, 76, 82, 94, 94, 103, 105, 113, 113, 116, 119, 120, 120, 124, 126, 133, 140, 143, 143, 143, 143, 148, 148, 152, 161, 161, 185, 185, 192, 203, 203, 211, 211, 211, 214, 216, 232, 240, 240, 244, 294, 294, 298, 303, 303, 307, 343, 365], "ζ = 1/2*": [29, 34, 34, 61, 75, 75, 79, 79, 91, 96, 96, 98, 107, 107, 112, 119, 120, 120, 124, 131, 131, 135, 135, 136, 143, 149, 149, 153, 154, 154, 154, 160, 186, 186, 198, 198, 199, 201, 203, 208, 218, 218, 231, 231, 231, 231, 294, 294, 303, 305, 305, 309, 343, 368], "ζ = 1": [-18, 53, 53, 72, 72, 84, 84, 87, 87, 96, 97, 98, 108, 114, 116, 116, 121, 121, 127, 127, 130, 130, 139, 147, 147, 148, 154, 154, 157, 158, 158, 166, 173, 189, 189, 191, 192, 196, 196, 210, 220, 221, 221, 223, 223, 228, 296, 296, 299, 307, 307, 317, 343, 370]}}, "density_of_states": {"bin_width_cm-1": 20, "percent_of_modes": [0, 1, 3, 7, 11, 12, 10, 11, 6, 7, 8, 7, 2, 0, 5, 6, 0, 3, 0], "percent_imaginary": "<0.1"}, "mean_frequency_cm-1": null, "zero_point_energy_meV_per_atom": null, "vibrational_entropy_J_per_K_mol_atoms": null, "isochoric_heat_capacity_J_per_K_mol_atoms": null}, "structure": {"cell": {"a": 8.008, "c": 13.416}, "sites": [["Ca", "4c", 0, 0, 0], ["Ca", "16l", 0.1514, 0.6514, 0.137], ["As", "4a", 0, 0, 0.25], ["As", "8h", 0.3437, 0.8437, 0], ["F", "4b", 0, 0.5, 0.25]], "relaxed_in": "r²SCAN", "starting_structure": "a guess, made by putting other elements into another crystal's structure, and relaxing or resizing it with learned potentials"}, "ground_state": {"method": "r²SCAN", "program": "our DFT code", "energy_above_hull_meV_per_atom": 0, "magnetic_order": "none"}, "notes_on_the_results": {"notes": ["There are imaginary modes at 1 of the 4 wavevectors that were calculated. The lowest calculated mode is 18i cm⁻¹ at the zone-boundary point q = (0, 0, 1). It has 96% of its kinetic energy on Ca. Ca moves furthest. So the crystal would probably distort at 0 K, unless zero-point motion prevents it. Heat can make such a structure stable, which harmonic phonons can't show.", "The sums over the modes don't count as values, since they need every mode to be real. With every imaginary mode taken as a real one of the same size, the sums over the zone give a mean frequency of 167 cm⁻¹, a zero-point energy of 31.1 meV per atom, and at 298 K an entropy of 34.1 and a heat capacity of 23.4 J/(K·mol of atoms). The lowest gap in the spectrum runs from 255 to 292 cm⁻¹."]}, "run_times": {"this_property": ["Our DFT code, r²SCAN single point (18 atoms, 4×4×4 k-mesh): 14 s on 4 vCPUs (AMD EPYC).", "Our DFT code, r²SCAN single point, 41 runs: from 13 s (18 atoms, 4×4×4 k-mesh) to 51 s (36 atoms, 32 k-points) on 16 vCPUs (AMD EPYC), summing to 22 min.", "Our DFT code, r²SCAN DFPT permittivity and Born charges with their ground state (18 atoms, 75 k-points, further k-points of its own for the field's response): 42 s on 16 vCPUs (AMD EPYC).", "phonopy, phonon spectrum and thermal properties from given force constants (18 atoms): 4 s on 4 vCPUs (AMD EPYC).", "phonopy, phonon density of states from given force constants (18 atoms): 2 s on 4 vCPUs (AMD EPYC).", "phonopy, phonon dispersion from given force constants (18 atoms): 2 s on 4 vCPUs (AMD EPYC).", "Together these used 6.2 vCPU-hours."]}}